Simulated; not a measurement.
{"reaction": "Pt(CH3)3Cp + AlCl3 → Pt(CH3)2CpCl + Al(CH3)Cl2", "what": "Exchange of ligands in the gas: CH3 on Pt changes places with Cl on the Al of AlCl3.", "abbreviations": {"Cp": "cyclopentadienyl, C5H5"}, "about": "One reaction of two uncharged molecules in the gas. The first is a precursor for atomic layer or chemical vapour deposition, a fragment of one or the product of its earlier exchanges, and the other a co-reactant, etchant, by-product or radical that it may meet. Such reactions run where doses overlap, and are only analogues of those on a surface. The reaction was listed by rule, so the same pair may react faster in another way, and its molecules may never have been made. Each is taken as a monomer, though some, such as BH3 and many of Al's, dimerise. Formulas show which atoms are joined, and no multiple bonds.", "method": {"program": "PySCF 2.15.1, in Gaussian basis sets with density fitting. Elements beyond Kr have scalar-relativistic core potentials, and lighter ones no relativity.", "search": "The learned potential OrbMol-v2 searched each molecule's shapes, conformers and spins. It sought the path from random guesses with the bonds half made, and by drawing the free molecules together, and followed each saddle down on both sides. Isomers of one complex are taken to interconvert freely.", "structures": "The lowest few forms of each molecule and the lowest path's saddles were relaxed in ωB97X-D3(BJ), in def2-TZVP with def2-SVP on C and H. So were that path's intermediates, and the reactants' complex and the deepest one where the potential binds them by over 34 kJ/mol, in one whole spin. That functional also gave the harmonic vibrations (by finite differences), the dipoles, the Mayer bond orders and the Hirshfeld charges, whose free atoms are spherical, spin-restricted Hartree–Fock ones.", "energies": "Single points on those structures in def2-TZVPD, with no counterpoise correction. ωB97M-V is the main method, and each molecule has the spin that is lowest in it. Open shells are unrestricted, and so is a singlet saddle, pair's complex or molecule with a partly filled d shell, where ωB97X-D3(BJ) finds that lower. Those states were tested for stability only in that functional, from which the others start. The d⁰ molecules of Cr, Ru and Os were tested too, unless a doubt says otherwise, but are taken as open shells only where all four functionals prefer that by 8 kJ/mol or more, since exact exchange favours it. Other singlet molecules are restricted and untested. r²SCAN has no exact exchange, and usually puts barriers too low. Spin–orbit coupling is left out, but for the levels of free O, OH and halogen atoms, which are from separate first-order PBE0 runs in our DFT code.", "thermal_terms": "Ideal gases at 1 bar, of rigid rotors with unscaled harmonic vibrations, each in one conformer. The entropy of modes under about 100 cm⁻¹ is damped by Grimme's formula. All the methods share these terms.", "rates": "Transition-state theory from the free reactants over each saddle, with Eckart's tunnelling. That is in series with their meeting, as hard spheres 5 Å across, and with the products' parting, by detailed balance with such a meeting (or for a single product, with its falling apart at kT/h). They're forward rates, in the limit of high pressure, with any complex in a steady state. An error of 10 kJ/mol changes one eightfold at 300 °C. The shared entropies' error can be tenfold too, and isn't in the spread.", "starts": "The second search also started from like pairs' saddles."}, "known_errors": ["Against measurements on small molecules, ωB97M-V missed three of our five marks. Its reaction enthalpies are off by 7 kJ/mol on average (8%) in 27 cases with no transition metal, which passed, and by 20 (24%) in 14 with one, which missed. Its 16 rates of abstraction are off threefold on average, which passed. Its 12 other rates are off twentyfold, and their changes between like cases by 106%, which missed. The worst are its only two of transition metals: Ti(NMe2)4 with NH3 is ten million times too slow, for no known reason, and Fe(CO)4 with H2, which changes spin, 20,000 times too fast. Its 20 activation energies are off by 7 kJ/mol (42%), which missed. In that order CCSD(T), which lacks that Ti case, is off by 6%, 16%, elevenfold, eightfold and 21%. Four more cases have no calculated rate. Nearly all the rates are of silanes and germanes, and none is of Mo, W, Ru, Rh or Ir, nor of an exchange between centres, a silylation, an addition to an oxo or a transfer of O.", "In 47 random cases with a rate, most of them small, a separate search from other random starts gave one over ten times higher in 1 (2%), by 300,000 times, and over ten times lower in 2.", "DFT refines only the potential's lowest saddle for a stage, unless that fails. "], "molecules": {"Pt(CH3)3Cp": {"spin": "singlet", "reacting_bonds": ["Pt–C 2.05 Å, order 0.94"], "charges_e": ["Pt +0.49"], "dipole_D": 1.34, "symmetry_number": 1}, "AlCl3": {"spin": "singlet", "reacting_bonds": ["Al–Cl 2.07 Å, order 1.27"], "charges_e": ["Al +0.54"], "dipole_D": 0.0, "symmetry_number": 6}, "Pt(CH3)2CpCl": {"spin": "singlet", "reacting_bonds": ["Pt–Cl 2.31 Å, order 0.82"], "charges_e": ["Pt +0.49"], "dipole_D": 5.12, "symmetry_number": 1}, "Al(CH3)Cl2": {"spin": "singlet", "reacting_bonds": ["Al–C 1.93 Å, order 1.13"], "charges_e": ["Al +0.56"], "dipole_D": 2.13, "symmetry_number": 2}}, "reaction_enthalpy_at_298_K_kJ_mol": {"ωB97M-V": 66.9, "PW6B95-D3(BJ)": 64.3, "PBE0-D3(BJ)": 64.7, "r²SCAN-D4": 67.3, "range": "3.0 kJ/mol, 5% of their mean size", "signs": "agree"}, "of_which_zero_point_kJ_mol": -2.4, "reaction_entropy_at_298_K_J_mol_K": 6.2, "ωB97M-V_reaction_free_energy_at_1_bar_kJ_mol": {"100 °C": 64.6, "200 °C": 64.0, "300 °C": 63.2, "400 °C": 62.5}, "paths": [{"whole_spin": "singlet", "tries": 218, "path": "The lowest that one search found. A lower one may exist.", "another_search": "Those tries were in two searches, and the other's path is 2.6 powers of ten slower at 300 °C in ωB97M-V.", "stages": [{"saddle_between": "the reactants' complex and the products' complex, by descents in DFT", "imaginary_mode_cm-1": "110i", "enthalpy_over_the_free_reactants_at_298_K_kJ_mol": {"ωB97M-V": 33.9, "PW6B95-D3(BJ)": 21.3, "PBE0-D3(BJ)": 24.2, "r²SCAN-D4": 22.3, "range": "12.6 kJ/mol, 50% of their mean size", "signs": "agree"}, "of_which_zero_point_kJ_mol": 4.6, "entropy_at_298_K_J_mol_K": -203.9, "parting": ["Pt–C 2.20 Å, order 0.54", "Al–Cl 2.13 Å, order 0.99"], "forming": ["Pt–Cl 2.92 Å, order 0.20", "Al–C 2.10 Å, order 0.60"], "other_bonds_between_the_two": ["Pt–Al 2.90 Å, order 0.13", "H–Al 2.04 Å, order 0.13"], "charge_on_the_first_reactants_atoms_e": 0.32, "structure_Å": "Pt 0.00 0.00 0.00; C 0.18 1.24 1.60; H 1.16 1.75 1.57; H 0.10 0.64 2.51; H -0.61 2.00 1.57; C 1.09 1.39 -1.02; H 2.12 1.47 -0.62; H 1.13 1.06 -2.07; H 0.59 2.36 -0.95; C 1.94 -0.83 0.64; H 2.09 -1.77 1.22; H 2.09 -0.11 1.45; H 2.81 -0.69 -0.03; C -2.27 -1.42 0.29; H -2.33 -2.33 0.89; C -2.19 -0.12 0.77; H -2.23 0.17 1.82; C -1.98 0.76 -0.37; H -2.10 1.85 -0.34; C -2.23 -0.06 -1.56; H -2.18 0.31 -2.59; C -2.36 -1.36 -1.16; H -2.43 -2.23 -1.82; Al 1.42 -2.45 -0.58; Cl 0.18 -3.80 0.47; Cl 3.32 -3.29 -1.00; Cl 0.58 -1.63 -2.36"}], "lowest_complexes_found": [{"what": "the reactants' complex", "enthalpy_over_the_free_reactants_at_298_K_kJ_mol": {"ωB97M-V": -88.3, "PW6B95-D3(BJ)": -93.7, "PBE0-D3(BJ)": -96.3, "r²SCAN-D4": -98.1, "range": "9.8 kJ/mol, 10% of their mean size", "signs": "agree"}, "entropy_at_298_K_J_mol_K": -196.7, "parting": ["Pt–C 2.03 Å, order 0.98", "Al–Cl 2.19 Å, order 0.92"], "forming": ["Pt–Cl 2.53 Å, order 0.28", "Al–C 4.21 Å, order 0.00"], "other_bonds_between_the_two": ["Pt–Cl 2.60 Å, order 0.26", "C–Al 2.00 Å, order 0.79"], "charge_on_the_first_reactants_atoms_e": 0.17}, {"what": "the products' complex", "enthalpy_over_the_free_reactants_at_298_K_kJ_mol": {"ωB97M-V": -11.7, "PW6B95-D3(BJ)": -16.8, "PBE0-D3(BJ)": -20.4, "r²SCAN-D4": -22.8, "range": "11.1 kJ/mol, 62% of their mean size", "signs": "agree"}, "entropy_at_298_K_J_mol_K": -188.1, "parting": ["Pt–C 2.61 Å, order 0.15", "Al–Cl 2.21 Å, order 0.85"], "forming": ["Pt–Cl 2.55 Å, order 0.29", "Al–C 1.97 Å, order 0.99"], "other_bonds_between_the_two": ["Pt–Cl 2.60 Å, order 0.27"], "charge_on_the_first_reactants_atoms_e": 0.19}]}], "rates": {"°C": [100, 200, 300, 400], "log10_rate_constant_cm3_per_molecule_and_s": {"ωB97M-V": [-21.8, -20.7, -19.9, -19.3], "PW6B95-D3(BJ)": [-20.1, -19.3, -18.7, -18.3], "PBE0-D3(BJ)": [-20.5, -19.6, -19.0, -18.5], "r²SCAN-D4": [-20.2, -19.4, -18.8, -18.4], "range": [1.7, 1.4, 1.2, 1.0]}, "ωB97M-V_log10_chance_per_collision": [-12.2, -11.1, -10.3, -9.8], "ωB97M-V_limited_at_300_°C_by": "a saddle", "ωB97M-V_tunnelling_factor_at_the_highest_saddle": [1.0, 1.0, 1.0, 1.0]}, "run_times": ["search over shapes, conformers and spins, with the learned potential OrbMol-v2, 4 runs (4 to 23 atoms): 13 to 211 s each on 4 vCPUs (AMD EPYC).", "ωB97X-D3(BJ) relaxations and vibrations, and single points in four functionals, in PySCF, 2 runs (20 to 23 atoms): 1,538 to 1,738 s each on 8 vCPUs (AMD EPYC).", "ωB97X-D3(BJ) relaxations and vibrations, and single points in four functionals, in PySCF, 2 runs (4 to 7 atoms): 68 to 96 s each on 4 vCPUs (AMD EPYC).", "search for a reaction's path, with the learned potential OrbMol-v2, 2 runs (27 atoms): 954 to 2,103 s each on 16 vCPUs (AMD EPYC, Intel Xeon).", "ωB97X-D3(BJ) saddle search and vibrations, and single points in four functionals, in PySCF, 3 runs (27 atoms): 7,397 to 18,358 s each on 16 vCPUs (AMD EPYC).", "ωB97X-D3(BJ) relaxation of a complex, its vibrations, and single points in four functionals, in PySCF, 3 runs (27 atoms): 3,767 to 5,883 s each on 16 vCPUs (AMD EPYC)."]}